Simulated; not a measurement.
{"formula": "Fr3(B12H12)Cl", "space_group": "R-3m", "property": "relaxed structure and formation energy", "method": {"name": "r²SCAN", "program": "dft", "known_error": "On compounds other than oxides and halides in our tests, it missed measured formation enthalpies by 0.06 eV per atom and volumes by 1.6% on average."}, "notes": ["A learned potential took the relaxation's first steps, and DFT finished it. No distortion of lower symmetry was looked for, except any that an order of spins or orbitals brings, so the crystal may be unstable against one.", "The values with spin–orbit coupling rest on a further run, with no atom moved. All the others leave it out.", "The hull is built from a list of measured and predicted phases of these elements, in the same method. Most of those were relaxed by a learned potential and then loosely by DFT, which in a few left the potential's cell as it was.", "The formation energy leaves out zero-point energy, which matters with so much hydrogen.", "A label such as B1 counts that element's sites, in the structure's order.", "Our list of phases has no other structure of this formula, so none was compared.", "Nearly all the compounds of Fr from which the hull is built are copies of like elements' compounds, so a missing competing phase is likelier than usual.", "Francium has no stable isotope, so this crystal is radioactive.", "The gap in r²SCAN is typically 20 to 30% too narrow, by our tests."], "values": {"formation_energy_eV_per_atom": -0.548, "energy_above_hull_meV_per_atom": 0, "band_gap_eV": 5.28, "gap_is_direct": true, "least_direct_gap_eV": 5.28, "density_g_per_cm3": 3.66, "volume_Å3_per_atom": 13.73, "magnetic_order": "none", "formation_energy_with_spin_orbit_eV_per_atom": -0.548, "band_gap_with_spin_orbit_eV": 5.25, "least_direct_gap_with_spin_orbit_eV": 5.25, "dimensions_of_bonding": 3, "is_polar": false, "nearest_neighbours_Å": {"B–H": 1.2, "Fr–H": 3.15, "H–Cl": 3.55}, "neighbours": {"Fr": "10 H (4 at 3.15, 4 at 3.20 and 2 at 3.45 Å) and 2 Cl at 3.64 Å (Cl–Fr–Cl 180°)", "B1": "1 H at 1.20 Å and 5 B (4 at 1.77 and 1 at 1.78 Å)", "B2": "1 H at 1.20 Å and 5 B (2 at 1.77 and 3 at 1.78 Å)", "H1": "1 B at 1.20 Å and 2 Fr at 3.15 Å", "H2": "1 B at 1.20 Å and 3 Fr (2 at 3.20 and 1 at 3.45 Å)", "Cl": "6 H at 3.55 Å and 6 Fr at 3.64 Å"}, "shortest_distances_of_other_pairs_Å": {"Fr–B": 3.78}, "lowest_mixture_of_other_formulas": [{"formula": "Fr2B12H12", "space_group": "Fm-3", "share_of_atoms": 0.929, "formation_energy_eV_per_atom": -0.415, "structure_is_by_analogy": true}, {"formula": "FrCl", "space_group": "Pm-3m", "share_of_atoms": 0.071, "formation_energy_eV_per_atom": -2.17, "structure_is_by_analogy": true}], "energy_above_that_mixture_meV_per_atom": -7}, "structure": {"cell": {"a": 10.53, "c": 12.008}, "sites": [["Fr", "9d", 0.5, 0, 0.5], ["B", "18h", 0.0562, 0.9438, 0.3882], ["B", "18h", 0.0909, 0.9091, 0.5265], ["H", "18h", 0.0965, 0.9035, 0.3097], ["H", "18h", 0.1554, 0.8446, 0.5462], ["Cl", "3a", 0, 0, 0]], "relaxed_in": "r²SCAN", "before_relaxation": {"source": "a guess, made by putting other elements into another crystal's structure, with its cell estimated from like compounds, by learned potentials and a fit to DFT's volumes", "space_group": "R-3m", "cell": {"a": 10.577, "c": 12.063}, "sites": [["Fr", "9d", 0.5, 0, 0.5], ["B", "18h", 0.0562, 0.9438, 0.3881], ["B", "18h", 0.0911, 0.9089, 0.5266], ["H", "18h", 0.0961, 0.9039, 0.3089], ["H", "18h", 0.1556, 0.8444, 0.5464], ["Cl", "3a", 0, 0, 0]]}}, "notes_on_the_results": {"notes": ["The formation energy is relative to bcc Fr (a calculated form, as the solid has never been made), α-rhombohedral B, H₂ molecules and Cl₂ molecules.", "The relaxed crystal is itself among the listed phases, one built by analogy with a form of Cs₃B₁₂H₁₂Cl.", "No moments survive from a start with parallel spins.", "The band gap is direct, at Γ. The valence bands are as high at the zone-boundary point k = (0.5, 0, 0.5), to within 0.01 eV. Here k is in the reciprocal axes of the conventional cell."]}, "run_times": {"relaxation_and_ground_state": ["The learned potential PET-MAD, first guess at the structure, which DFT may not use (28 atoms): 14 s on 4 vCPUs (Intel Xeon).", "r²SCAN single point, 3 runs (28 atoms): from 5 s (3×3×3 k-mesh) to 26 s (3×3×3 k-mesh, spin-polarised) on 4 vCPUs, summing to 41 s.", "r²SCAN relaxation (28 atoms, 3×3×3 k-mesh, 5 steps): 14 s on 16 vCPUs (Intel Xeon).", "r²SCAN single point with band energies, 2 runs (28 atoms, 32 k-points): 9 s (bands at 23 k-points) and 10 s (bands at 16 k-points) on 16 vCPUs (Intel Xeon).", "r²SCAN+SOC single point with band energies (28 atoms, 3×3×3 k-mesh, bands at 8 k-points): 24 s on 16 vCPUs (Intel Xeon).", "Together these used 19 vCPU-minutes."]}}